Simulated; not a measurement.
{"material": "Fm-3m LaSb(100) on I4₁/a CaWO₄(001)", "family": "metals on semiconductors and insulators", "design": {"substrate": "CaWO4", "film": "LaSb", "fit": 1}, "method": "One abrupt interface between two stoichiometric slabs in vacuum, at 0 K, with the film strained to the substrate. Indices are on the axes of each space group's standard setting. Each crystal was relaxed beforehand in r²SCAN+rVV10 in VASP. The learned potential PET-MAD ranked its faces and endings, and with D3 chose the arrangement, and but for magnetic metals and some other magnets set the film's thinning and inner displacements and each slab's far face, which DFT holds as they are. r²SCAN+rVV10 in our DFT code (PAW, 480 eV, dipole correction) relaxed up to 6 Å on each side of the interface, and the same atoms of each slab alone, for up to three pairs of endings. The values are those of the pair with the highest work of separation less the cost of its two cuts, which is the potential's less what the bare slabs gain in DFT. Band edges are those of the unstrained bulk crystals in HSE06, plus any spin–orbit shift from r²SCAN in VASP, lined up by the atoms' potentials in each slab's middle, and followed to the interface along any field there.", "check_against_measurements": {"summary": "The barriers were compared with published measurements on 249 pairs, whatever face was measured and with a pair's two barriers related by its measured gap, and were 0.45 eV off for electrons and 0.53 for holes (root mean square), with the largest misses on wide gaps. Their differences between two substrates under one metal beat predicting none, though for electrons only narrowly without the gaps of over 5 eV, but those between two metals on one substrate didn't: they were 0.44 eV off against 0.38, though 70% of those measured at 0.2 eV or more had the right sign. The works were compared with those of 62 pairs, mostly from liquid drops on ceramics or glass and then raised by 28% (the median by which the solid metals' calculated surface energies exceed their liquids' measured surface tensions), and were 0.76 J/m² too high on average, most of all on nitrides, SiC and diamond, and their differences were worse than predicting none (1.04 against 0.54 J/m²). The dipole is unchecked. Where two metals' barriers were calculated to differ by 0.65 eV or more, the measured difference was typically a third of that, so a ranking of metals is the calculation's, and may not hold in real contacts. The 25 electron barriers that were calculated at 0.6 eV or less, with 1.5 eV or more for holes, were 0.5 eV too low on average. About a fifth of the library was added after this comparison: most of its magnets, ordered alloys and semimetals, every crystal of over 24 atoms, and those with Pr, Nd or a noble gas. Eleven electron barriers with those metals, seven of them Cr's, were then 0.77 eV off, or 0.43 without Cr on BN, which was 2.2 eV too low. Three more were stopped unfinished.", "properties": {"electron barrier": {"bar": "missed, with an error in a change of substrate of 0.63 eV, against a bar of 0.40 and 1.31 for predicting no change", "least_change_taken_as_resolved": "0.65 eV"}, "hole barrier": {"bar": "missed, with an error in a change of substrate of 0.80 eV, against a bar of 0.40 and 1.71 for predicting no change", "least_change_taken_as_resolved": "0.8 eV"}}, "failed": {"a barrier's change between two metals on one substrate": "an error of 0.44 eV, against a bar of 0.40 and 0.38 for predicting no change", "work of separation": "an error in a change of 1.04 J/m², against a bar of 0.45 and 0.54 for predicting no change"}}, "known_limit": "Against measurements of liquid metals on crystals with a gap, this method's works of separation did worse than predicting no change. They are those of ideal, clean faces, and can be many times the measured ones, above all on diamond, SiC and nitrides. Our DFT code often warns that a k-mesh, which is shifted off Γ, lacks the crystal's symmetry. For 107 bulk crystals with that warning, the HSE06 gaps were within 0.1 eV of VASP's. Its effect on the slabs is untested.", "warnings": ["Nothing tests how far the two crystals would react in time, or whether this interface could be grown. Other faces, endings or oxygen contents can give very different values."], "caution": "Some of these results are doubtful; see the notes after them.", "substrate": {"formula": "CaWO4", "space_group": "I4_1/a", "lattice_lengths_A": [5.222, 5.222, 11.258], "face": "(001)", "cells_in_the_ending": 1, "outer_planes_before_relaxing": "O₂, CaW at 1.0 Å, O₂ at 2.0 Å, O₂ at 2.8 Å", "on_the_relaxed_bare_face": "each element's outermost atom lies at a depth of 0.0 Å for O, 1.0 Å for W and 1.0 Å for Ca", "hse06_gap_eV": 5.58, "r2scan_rvv10_gap_without_spin_orbit_coupling_eV": 4.54, "spin_orbit_coupling_included": true, "bare_ionisation_energy_eV": 8.59, "bare_electron_affinity_eV": 3.01}, "film": {"formula": "LaSb", "space_group": "Fm-3m", "lattice_lengths_A": [6.539, 6.539, 6.539], "face": "(100)", "cells_in_the_ending": 1, "outer_planes_before_relaxing": "LaSb, LaSb at 3.3 Å", "on_the_relaxed_bare_face": "each element's outermost atom lies at a depth of 0.0 Å for Sb and 0.1 Å for La", "note": "The lattice lengths are the unstrained crystal's, and the bare levels the strained film's.", "bare_work_function_eV": 3.92}, "fit": "5 cells of LaSb(100) on 4 of CaWO₄(001), with [031] along [100], in 109.1 Å² and 208 atoms; the film is strained by +1.0% and +1.0% in the plane and +0.0% along its normal", "values": {"electron_barrier_eV": 0.77, "hole_barrier_eV": 4.81, "work_of_separation_J_per_m2": 0.62, "shortest_distance_across_A": 2.4, "interface_dipole_eV": 0.14}, "standard_errors": {"electron_barrier_eV": 0.19, "hole_barrier_eV": 0.19, "interface_dipole_eV": 0.19}, "definitions": {"electron_barrier_eV": "The substrate's conduction edge less the Fermi level.", "hole_barrier_eV": "The Fermi level less the substrate's valence edge.", "work_of_separation_J_per_m2": "The energy to part the interface into two relaxed slabs, with the film still strained.", "shortest_distance_across_A": "The shortest distance between an atom of the substrate and one of the film.", "interface_dipole_eV": "How far joining raises the film's levels against the substrate's, from where a common vacuum level puts them.", "standard_errors": "Rough allowances for tied endings, a field in a slab, charge in r²SCAN's bands or a semimetal's gap on the k-mesh. They aren't statistical, and leave out the method's own error."}, "search": ["the learned potential PET-MAD, with D3's dispersion, relaxed 32 placings, and has a work of separation of 0.69 J/m² for this one", "CaWO₄ ends, before relaxing and in one cell of its face, in O₂, CaW at 1.0 Å, O₂ at 2.0 Å, O₂ at 2.8 Å", "LaSb ends, before relaxing and in one cell of its face, in LaSb, LaSb at 3.3 Å"], "other_endings": [], "bonding": "shortest distance across 2.40 Å (La–O, the film's atom first); contacts within 1.17 times their covalent radii and 0.7 Å of both atoms' shortest: La–O 7.3 per nm² at 2.40–2.89 Å, Sb–W 1.8 per nm² at 3.09 Å, Sb–Ca 1.8 per nm² at 3.46–3.47 Å", "structure": {"cell_A": [[10.443, 0.0, 0.0], [0.0, 10.443, 0.0], [0.0, 0.0, 44.8]], "symbols": "O O Ca W O O O O Ca W O O O O Ca W O O O O Ca W O O O O Ca W O O O O Ca W O O O O Ca W O O O O Ca W O O O O Ca W O O O O Ca W O O O O Ca W O O O O Ca W O O O O Ca W O O O O Ca W O O O O Ca W O O O O Ca W O O O O Ca W O O O O Ca W O O O O Ca W O O O O Ca W O O O O Ca W O O O O Ca W O O O O Ca W O O O O Ca W O O O O Ca W O O O O Ca W O O O O Ca W O O O O Ca W O O La Sb La Sb La Sb La Sb La Sb La Sb La Sb La Sb La Sb La Sb La Sb La Sb La Sb La Sb La Sb La Sb La Sb La Sb La Sb La Sb", "substrate_atoms": 168, "positions_from_the_learned_potential_A": [[0.89, 4.07, 6.89], [4.33, 1.17, 6.89], [2.61, 2.61, 7.89], [10.44, 0.0, 7.87], [3.93, 4.31, 8.77], [1.29, 0.91, 8.77], [1.25, 3.47, 9.69], [3.97, 1.75, 9.68], [2.61, 0.0, 10.62], [10.44, 2.61, 10.63], [4.4, 3.86, 11.61], [0.82, 1.36, 11.61], [3.43, 1.35, 12.5], [1.79, 3.87, 12.5], [0.0, 0.0, 13.48], [2.61, 2.61, 13.48], [1.35, 1.79, 14.45], [3.87, 3.43, 14.45], [3.87, 0.82, 15.31], [1.35, 4.4, 15.31], [0.0, 2.61, 16.29], [2.61, 0.0, 16.29], [1.79, 1.26, 17.27], [3.43, 3.96, 17.27], [0.82, 3.96, 18.13], [4.4, 1.26, 18.13], [2.61, 2.61, 19.1], [0.0, 0.0, 19.1], [3.96, 4.4, 20.08], [1.26, 0.82, 20.08], [1.2, 3.44, 20.98], [4.01, 1.79, 21.06], [2.64, 10.4, 21.96], [10.44, 2.61, 21.99], [4.26, 3.87, 22.94], [0.98, 1.42, 22.96], [3.57, 1.42, 23.88], [1.61, 4.02, 23.58], [0.05, 10.38, 24.72], [2.57, 2.81, 24.51], [1.39, 2.21, 25.66], [3.49, 3.84, 25.64], [0.89, 9.29, 6.89], [4.33, 6.39, 6.89], [2.61, 7.83, 7.89], [10.44, 5.23, 7.87], [3.93, 9.54, 8.77], [1.29, 6.13, 8.77], [1.25, 8.69, 9.69], [3.97, 6.97, 9.68], [2.61, 5.22, 10.62], [10.44, 7.83, 10.63], [4.4, 9.08, 11.61], [0.82, 6.58, 11.61], [3.43, 6.57, 12.5], [1.79, 9.09, 12.5], [0.0, 5.22, 13.48], [2.61, 7.83, 13.48], [1.35, 7.01, 14.45], [3.87, 8.65, 14.45], [3.87, 6.04, 15.31], [1.35, 9.63, 15.31], [0.0, 7.83, 16.29], [2.61, 5.22, 16.29], [1.79, 6.48, 17.27], [3.43, 9.18, 17.27], [0.82, 9.18, 18.13], [4.4, 6.48, 18.13], [2.61, 7.83, 19.1], [0.0, 5.22, 19.1], [3.96, 9.63, 20.08], [1.26, 6.04, 20.08], [1.33, 8.64, 21.02], [3.89, 7.05, 21.01], [2.55, 5.28, 21.85], [10.44, 7.83, 21.91], [4.5, 9.13, 22.89], [0.75, 6.57, 22.91], [3.44, 6.71, 24.27], [1.91, 9.16, 24.17], [10.38, 5.28, 24.72], [2.65, 7.94, 25.26], [1.11, 7.11, 25.8], [3.92, 9.14, 25.93], [6.11, 4.07, 6.89], [9.55, 1.17, 6.89], [7.83, 2.61, 7.89], [5.22, 0.0, 7.87], [9.15, 4.31, 8.77], [6.51, 0.91, 8.77], [6.47, 3.47, 9.69], [9.19, 1.75, 9.68], [7.83, 0.0, 10.62], [5.22, 2.61, 10.63], [9.63, 3.86, 11.61], [6.04, 1.36, 11.61], [8.65, 1.35, 12.5], [7.01, 3.87, 12.5], [5.22, 0.0, 13.48], [7.83, 2.61, 13.48], [6.57, 1.79, 14.45], [9.09, 3.43, 14.45], [9.09, 0.82, 15.31], [6.57, 4.4, 15.31], [5.22, 2.61, 16.29], [7.83, 0.0, 16.29], [7.01, 1.26, 17.27], [8.65, 3.96, 17.27], [6.04, 3.96, 18.13], [9.63, 1.26, 18.13], [7.83, 2.61, 19.1], [5.22, 0.0, 19.1], [9.18, 4.4, 20.08], [6.48, 0.82, 20.08], [6.44, 3.44, 21.06], [9.25, 1.78, 20.98], [7.89, 10.38, 21.85], [5.22, 2.61, 22.04], [9.45, 3.79, 22.96], [6.18, 1.35, 22.94], [8.83, 1.19, 23.58], [6.87, 3.81, 23.88], [5.28, 0.01, 24.66], [7.88, 2.42, 24.5], [6.96, 1.4, 25.64], [9.07, 3.02, 25.65], [6.11, 9.29, 6.89], [9.55, 6.39, 6.89], [7.83, 7.83, 7.89], [5.22, 5.23, 7.87], [9.15, 9.54, 8.77], [6.51, 6.13, 8.77], [6.47, 8.69, 9.69], [9.19, 6.97, 9.68], [7.83, 5.22, 10.62], [5.22, 7.83, 10.63], [9.63, 9.08, 11.61], [6.04, 6.58, 11.61], [8.65, 6.57, 12.5], [7.01, 9.09, 12.5], [5.22, 5.22, 13.48], [7.83, 7.83, 13.48], [6.57, 7.01, 14.45], [9.09, 8.65, 14.45], [9.09, 6.04, 15.31], [6.57, 9.63, 15.31], [5.22, 7.83, 16.29], [7.83, 5.22, 16.29], [7.01, 6.48, 17.27], [8.65, 9.18, 17.27], [6.04, 9.18, 18.13], [9.63, 6.48, 18.13], [7.83, 7.83, 19.1], [5.22, 5.22, 19.1], [9.18, 9.63, 20.08], [6.48, 6.04, 20.08], [6.55, 8.62, 21.01], [9.12, 7.02, 21.02], [7.8, 5.27, 21.96], [5.22, 7.84, 21.91], [9.69, 9.09, 22.91], [5.95, 6.54, 22.89], [8.54, 6.5, 24.17], [7.01, 8.96, 24.28], [5.16, 5.22, 24.66], [7.8, 7.72, 25.27], [6.52, 6.52, 25.94], [9.34, 8.55, 25.8], [3.14, 6.78, 37.75], [4.18, 9.91, 37.91], [4.19, 9.91, 34.64], [3.13, 6.78, 34.6], [3.12, 6.76, 31.34], [4.16, 9.89, 31.44], [4.09, 9.82, 28.2], [3.19, 6.72, 28.13], [5.23, 2.6, 37.75], [6.27, 5.73, 37.91], [6.27, 5.73, 34.64], [5.22, 2.6, 34.6], [5.23, 2.6, 31.37], [6.29, 5.76, 31.44], [6.37, 5.82, 28.19], [5.22, 2.6, 28.19], [9.4, 4.69, 37.75], [0.01, 7.82, 37.91], [0.01, 7.82, 34.64], [9.4, 4.69, 34.6], [9.44, 4.7, 31.34], [0.0, 7.83, 31.39], [0.0, 7.83, 27.89], [9.49, 4.81, 28.13], [1.05, 0.51, 37.75], [2.09, 3.64, 37.91], [2.1, 3.64, 34.64], [1.05, 0.51, 34.6], [1.02, 0.5, 31.34], [2.09, 3.63, 31.34], [2.18, 3.53, 27.92], [0.96, 0.41, 28.13], [7.32, 8.87, 37.75], [8.36, 1.55, 37.91], [8.36, 1.55, 34.64], [7.31, 8.86, 34.6], [7.34, 8.89, 31.34], [8.36, 1.58, 31.34], [8.27, 1.68, 27.91], [7.25, 8.93, 28.13]], "relaxed_positions_A": [[0.89, 4.07, 6.89], [4.33, 1.17, 6.89], [2.61, 2.61, 7.89], [10.44, 0.0, 7.87], [3.93, 4.31, 8.77], [1.29, 0.91, 8.77], [1.25, 3.47, 9.69], [3.97, 1.75, 9.68], [2.61, 0.0, 10.62], [10.44, 2.61, 10.63], [4.4, 3.86, 11.61], [0.82, 1.36, 11.61], [3.43, 1.35, 12.5], [1.79, 3.87, 12.5], [0.0, 0.0, 13.48], [2.61, 2.61, 13.48], [1.35, 1.79, 14.45], [3.87, 3.43, 14.45], [3.87, 0.82, 15.31], [1.35, 4.4, 15.31], [0.0, 2.61, 16.29], [2.61, 0.0, 16.29], [1.79, 1.26, 17.27], [3.43, 3.96, 17.27], [0.82, 3.96, 18.13], [4.4, 1.26, 18.13], [2.61, 2.61, 19.1], [0.0, 0.0, 19.1], [3.96, 4.4, 20.08], [1.26, 0.82, 20.08], [1.17, 3.45, 20.89], [4.04, 1.78, 21.02], [2.66, 10.39, 22.0], [10.44, 2.61, 21.94], [4.23, 3.87, 22.92], [1.03, 1.42, 22.87], [3.63, 1.43, 23.78], [1.53, 3.96, 23.47], [0.09, 10.41, 24.7], [2.52, 2.75, 24.4], [1.35, 2.06, 25.51], [3.35, 3.82, 25.56], [0.89, 9.29, 6.89], [4.33, 6.39, 6.89], [2.61, 7.83, 7.89], [10.44, 5.23, 7.87], [3.93, 9.54, 8.77], [1.29, 6.13, 8.77], [1.25, 8.69, 9.69], [3.97, 6.97, 9.68], [2.61, 5.22, 10.62], [10.44, 7.83, 10.63], [4.4, 9.08, 11.61], [0.82, 6.58, 11.61], [3.43, 6.57, 12.5], [1.79, 9.09, 12.5], [0.0, 5.22, 13.48], [2.61, 7.83, 13.48], [1.35, 7.01, 14.45], [3.87, 8.65, 14.45], [3.87, 6.04, 15.31], [1.35, 9.63, 15.31], [0.0, 7.83, 16.29], [2.61, 5.22, 16.29], [1.79, 6.48, 17.27], [3.43, 9.18, 17.27], [0.82, 9.18, 18.13], [4.4, 6.48, 18.13], [2.61, 7.83, 19.1], [0.0, 5.22, 19.1], [3.96, 9.63, 20.08], [1.26, 6.04, 20.08], [1.31, 8.65, 20.96], [3.91, 7.05, 20.97], [2.56, 5.3, 21.89], [10.44, 7.83, 21.88], [4.5, 9.13, 22.88], [0.75, 6.57, 22.87], [3.42, 6.68, 24.12], [1.89, 9.15, 24.07], [10.36, 5.25, 24.7], [2.64, 7.9, 25.16], [1.09, 7.1, 25.69], [3.89, 9.13, 25.83], [6.11, 4.07, 6.89], [9.55, 1.17, 6.89], [7.83, 2.61, 7.89], [5.22, 0.0, 7.87], [9.15, 4.31, 8.77], [6.51, 0.91, 8.77], [6.47, 3.47, 9.69], [9.19, 1.75, 9.68], [7.83, 0.0, 10.62], [5.22, 2.61, 10.63], [9.63, 3.86, 11.61], [6.04, 1.36, 11.61], [8.65, 1.35, 12.5], [7.01, 3.87, 12.5], [5.22, 0.0, 13.48], [7.83, 2.61, 13.48], [6.57, 1.79, 14.45], [9.09, 3.43, 14.45], [9.09, 0.82, 15.31], [6.57, 4.4, 15.31], [5.22, 2.61, 16.29], [7.83, 0.0, 16.29], [7.01, 1.26, 17.27], [8.65, 3.96, 17.27], [6.04, 3.96, 18.13], [9.63, 1.26, 18.13], [7.83, 2.61, 19.1], [5.22, 0.0, 19.1], [9.18, 4.4, 20.08], [6.48, 0.82, 20.08], [6.41, 3.44, 21.02], [9.28, 1.77, 20.89], [7.88, 10.37, 21.89], [5.22, 2.61, 22.05], [9.42, 3.8, 22.87], [6.22, 1.35, 22.92], [8.92, 1.26, 23.47], [6.81, 3.79, 23.78], [5.33, 0.03, 24.69], [7.92, 2.47, 24.4], [7.1, 1.4, 25.56], [9.09, 3.16, 25.51], [6.11, 9.29, 6.89], [9.55, 6.39, 6.89], [7.83, 7.83, 7.89], [5.22, 5.23, 7.87], [9.15, 9.54, 8.77], [6.51, 6.13, 8.77], [6.47, 8.69, 9.69], [9.19, 6.97, 9.68], [7.83, 5.22, 10.62], [5.22, 7.83, 10.63], [9.63, 9.08, 11.61], [6.04, 6.58, 11.61], [8.65, 6.57, 12.5], [7.01, 9.09, 12.5], [5.22, 5.22, 13.48], [7.83, 7.83, 13.48], [6.57, 7.01, 14.45], [9.09, 8.65, 14.45], [9.09, 6.04, 15.31], [6.57, 9.63, 15.31], [5.22, 7.83, 16.29], [7.83, 5.22, 16.29], [7.01, 6.48, 17.27], [8.65, 9.18, 17.27], [6.04, 9.18, 18.13], [9.63, 6.48, 18.13], [7.83, 7.83, 19.1], [5.22, 5.22, 19.1], [9.18, 9.63, 20.08], [6.48, 6.04, 20.08], [6.53, 8.62, 20.97], [9.13, 7.02, 20.96], [7.79, 5.28, 22.0], [5.22, 7.83, 21.91], [9.69, 9.1, 22.87], [5.94, 6.53, 22.88], [8.56, 6.51, 24.07], [7.03, 8.98, 24.12], [5.11, 5.19, 24.69], [7.81, 7.76, 25.16], [6.55, 6.54, 25.83], [9.36, 8.56, 25.69], [3.13, 6.79, 37.64], [4.18, 9.92, 37.8], [4.18, 9.92, 34.53], [3.13, 6.78, 34.49], [3.12, 6.77, 31.23], [4.17, 9.9, 31.31], [4.04, 9.83, 28.11], [3.22, 6.68, 27.94], [5.22, 2.61, 37.64], [6.27, 5.74, 37.8], [6.27, 5.74, 34.53], [5.22, 2.61, 34.49], [5.22, 2.61, 31.25], [6.28, 5.76, 31.31], [6.4, 5.82, 28.11], [5.22, 2.61, 28.01], [9.4, 4.7, 37.64], [0.0, 7.83, 37.8], [0.0, 7.83, 34.53], [9.4, 4.69, 34.49], [9.43, 4.71, 31.25], [0.0, 7.83, 31.25], [0.0, 7.83, 27.85], [9.52, 4.8, 28.03], [1.05, 0.52, 37.64], [2.09, 3.65, 37.8], [2.09, 3.65, 34.53], [1.04, 0.52, 34.49], [1.01, 0.5, 31.25], [2.1, 3.63, 31.2], [2.15, 3.5, 27.88], [0.93, 0.41, 28.03], [7.31, 8.88, 37.64], [8.36, 1.56, 37.8], [8.36, 1.56, 34.53], [7.31, 8.87, 34.49], [7.33, 8.89, 31.23], [8.35, 1.58, 31.2], [8.29, 1.71, 27.88], [7.22, 8.98, 27.94]], "largest_force_eV_per_A": 0.049}, "notes_on_the_results": {"warnings": ["LaSb has few states at its Fermi level, which its faces, strain or doping can therefore move, and it's calculated without spin–orbit coupling. On this k-mesh its slab shows a gap of 0.37 eV, within which that level is unsure, and the standard errors allow half of it."]}, "run_times": ["structure search with the learned potential PET-MAD and D3 (208 atoms): 532 s on 16 vCPUs (AMD EPYC).", "r²SCAN+rVV10 potentials and edges of a bulk crystal in our DFT code (12 atoms): 8 s on 16 vCPUs (Intel Xeon).", "HSE06 band edges of a bulk crystal in our DFT code (12 atoms): 14 s on 16 vCPUs (AMD EPYC).", "r²SCAN+rVV10 relaxation of a slab in our DFT code, 3 runs (40 to 208 atoms): 61 to 717 s each on 16 vCPUs (AMD EPYC, Intel Xeon).", "r²SCAN+rVV10 single point of a slab in our DFT code (208 atoms): 235 s on 60 vCPUs (AMD EPYC).", "r²SCAN+rVV10 single point of a slab in our DFT code, 2 runs (40 to 168 atoms): 100 to 361 s each on 16 vCPUs (Intel Xeon)."]}